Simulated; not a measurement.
{"formula": "LaAgAl5", "space_group": "P4/mmm", "property": "Bader charges", "method": {"name": "r²SCAN, with Bader's analysis of the density", "program": "our DFT code", "known_error": "In our tests on over 100 crystals, our DFT code's and VASP's mean charges of an element differed by 0.01 e in the median, and by about 0.3 e at most, in perchlorates, where our DFT code's match a calculation with all the electrons."}, "notes": ["Sites are numbered by element in the order of the structure's list, and are given only where an element's atoms differ by 0.05 e or more.", "A Bader charge is not an oxidation state: in a salt it's usually smaller, and in an alloy it also counts how the atoms share the space.", "Our own script averages the atoms' charges, and gives any maximum of the density on a bond between two like atoms of a non-metal or metalloid to those atoms.", "Electrons between the atoms, as in an electride, count as an atom's unless the density has a maximum there."], "structure": {"cell": {"a": 4.484, "c": 7.105}, "sites": [["La", "1a", 0, 0, 0], ["Ag", "1b", 0, 0, 0.5], ["Al", "1c", 0.5, 0.5, 0], ["Al", "4i", 0, 0.5, 0.2994]], "relaxed_in": "r²SCAN", "starting_structure": "a guess, made by putting other elements into a known structure and scaling its cell"}, "values": {"mean_charges_e": {"La": 0.94, "Ag": -2.45, "Al": 0.3}, "charges_of_unlike_sites_e": {"Al1": -0.14, "Al2": 0.41}, "mean_basin_volumes_Å3": {"La": 21.9, "Ag": 30.3, "Al": 18.1}}, "ground_state": {"method": "r²SCAN", "program": "our DFT code", "energy_above_hull_meV_per_atom": 180, "magnetic_order": "none"}, "run_times": {"this_property": ["Our DFT code, r²SCAN single point with Bader charges (7 atoms, 640 k-points): 15 s on 4 vCPUs (AMD EPYC)."]}}